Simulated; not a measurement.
{"reaction": "In(EtCp)3 → In(EtCp)2 + EtCp", "what": "Loss of EtCp from tris(ethylcyclopentadienyl)indium as a radical, in the gas", "ligands": {"EtCp": "ethylcyclopentadienyl"}, "about": "Each species is calculated as one uncharged molecule in vacuum, in its lowest form found, whatever its form in a real solid, liquid or vapour. Molecules are chosen to fill series, and some have never been made.", "series": ["Loss of EtCp from M(EtCp)3 as a radical, in the gas", "Loss of X from InX3 as a radical, in the gas"], "method": {"program": "The DFT code, in Gaussian basis sets, with all electrons and scalar relativity (X2C).", "structures": "Shapes, conformers and spins were searched with the learned potential OrbMol-v2. The lowest few of each spin were then relaxed in PBE0-D3(BJ), which also gave the harmonic vibrations. That used x2c-TZVPPall on C and H, and the energies' basis on other atoms."}, "no_result": "No intact minimum of In(EtCp)2 was found: in PBE0-D3(BJ) it rearranged as it relaxed, with 1 C–In bond broken.", "run_times": ["search over shapes, conformers and spins, with the learned potential OrbMol-v2, 3 runs (16 to 49 atoms): 31 to 672 s each on 4 vCPUs (AMD EPYC, Intel Xeon).", "PBE0-D3(BJ) relaxations and vibrations, in the DFT code (49 atoms): 1,085 s on 32 vCPUs (AMD EPYC).", "single points in four functionals, with PBE0's charges and bond orders, in the DFT code (49 atoms): 359 s on 32 vCPUs (AMD EPYC).", "PBE0-D3(BJ) relaxations and vibrations, in the DFT code (33 atoms): 347 s on 16 vCPUs (AMD EPYC).", "PBE0-D3(BJ) relaxations and vibrations, in the DFT code (16 atoms): 40 s on 8 vCPUs (AMD EPYC).", "single points in four functionals, with PBE0's charges and bond orders, in the DFT code (16 atoms): 56 s on 8 vCPUs (AMD EPYC)."]}